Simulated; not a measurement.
{"formula": "Sr2Sb2O5", "space_group": "Pnma", "property": "lattice thermal conductivity", "of": {"temperature_K": 300}, "method": {"name": "the phonons' Boltzmann equation with three-phonon, four-phonon and isotope scattering, and wave-like tunnelling between branches, on forces from r²SCAN", "program": "The DFT code, phono3py 4.13 and FourPhonon 1.3, with our own scripts for the force constants", "known_error": "In our test of r²SCAN near 300 K on 44 crystals that are bonded in three dimensions, it lay typically 13% above single crystals' measured values and 50% above polycrystals', and one in ten was off by a factor of 2."}, "notes": ["The crystal is taken as perfectly ordered, and any mixing of its elements on one kind of site, as in a solid solution, would usually lower the conductivity, and greatly if their masses differ widely.", "The conductivity is a mean over directions, for the perfect lattice as it is at 0 K, whether or not that survives to this temperature.", "The force constants were fitted to the forces in 40 randomly displaced supercells, with Born charges found by perturbation theory with r²SCAN.", "The strongest bonds set the cubic forces' share, which says little of a loosely held atom.", "The carriers' medians are weighted by the heat that each mode carries, and that of the free path needn't be the product of the other two. These medians follow whichever modes still carry the heat, so more scattering can raise them.", "The carriers' speed along a direction is only its part that way, and the figures that name no direction are of the mean.", "Branches are counted from the lowest at each wavevector.", "The phonons' mesh has 147 wavevectors, and a listed mode's share of the heat is that of all its equivalent wavevectors together. The modes nearest Γ also stand for the longer waves that the mesh misses, so their shares, and those of the lowest frequencies, depend on the mesh.", "Tunnelling between branches is in the conductivity, and is left out of the shares of the heat and of the medians.", "An element's sites are numbered in the order in which the structure lists them.", "Wavevectors q are in the reciprocal axes of the conventional cell.", "The values leave out spin–orbit coupling.", "The remaining notes are on the crystal's structure and ground state.", "The gap in r²SCAN is typically 20 to 30% too narrow, by our tests."], "structure": {"cell": {"a": 14.174, "b": 6.091, "c": 7.637}, "sites": [["Sr", "4c", 0.0616, 0.25, 0.1245], ["Sr", "4c", 0.0702, 0.25, 0.6261], ["Sb", "4c", 0.3154, 0.25, 0.3777], ["Sb", "4c", 0.3207, 0.25, 0.8765], ["O", "4c", 0.2724, 0.25, 0.6286], ["O", "8d", 0.0864, 0.5181, 0.3693], ["O", "8d", 0.0915, 0.5183, 0.8806]], "relaxed_in": "r²SCAN", "starting_structure": "a guess, made by putting other elements into another crystal's structure, and relaxing or resizing it with learned potentials"}, "values": {"conductivity_W_per_m_K": 3.0, "conductivity_by_axis_W_per_m_K": {"a": 1.5, "b": 4.0, "c": 3.5}, "isotopically_pure_conductivity_W_per_m_K": 3.0, "conductivity_in_100_nm_grains_W_per_m_K": 2.0, "conductivity_by_axis_within_one_100_nm_grain_W_per_m_K": {"a": 1.0, "b": 2.6, "c": 2.3}, "frequency_below_which_heat_is_carried_in_100_nm_grains_cm-1": {"50%": 48, "90%": 170}, "percent_of_heat_by_the_lowest_three_branches_in_100_nm_grains": 45, "lattice_thermal_diffusivity_mm2_per_s": 1.6, "isochoric_heat_capacity_MJ_per_m3_K": 1.89, "heat_carriers": {"median_free_path_nm": 45, "median_speed_km_per_s": 2.2, "median_lifetime_ps": 16, "percent_of_heat_capacity_that_carries_half_the_heat": 0.63}, "heat_carriers_along_the_best_direction": {"median_speed_km_per_s": 1.9, "median_lifetime_ps": 15, "percent_of_heat_capacity_that_carries_half_the_heat": 0.35}, "heat_carriers_along_the_worst_direction": {"median_speed_km_per_s": 1.6, "median_lifetime_ps": 16, "percent_of_heat_capacity_that_carries_half_the_heat": 0.33}, "frequency_below_which_heat_is_carried_cm-1": {"50%": 40, "90%": 118}, "percent_of_heat_by_frequency_cm-1": {"0 to 25": 20, "25 to 50": 46, "50 to 75": 17, "75 to 100": 5, "100 to 125": 2, "125 to 150": 2, "150 to 175": 1, "175 to 200": 1, "200 to 225": 1, "over 225": 5}, "percent_of_heat_by_branch": {"1": 19, "2": 22, "3": 13, "4": 14, "5": 7, "6": 2, "7 to 108": 23}, "modes_that_carry_the_most_heat": [{"branch": 4, "at": "q = (0, 1/7, 0)", "equivalent_wavevectors": 2, "frequency_cm-1": 40, "speed_km_per_s": 4.7, "lifetime_ps": 38, "percent_of_heat": 5.3}, {"branch": 3, "at": "q = (0, 0, 1/7)", "equivalent_wavevectors": 2, "frequency_cm-1": 27, "speed_km_per_s": 4.2, "lifetime_ps": 56, "percent_of_heat": 4.4}, {"branch": 2, "at": "q = (0, 1/7, 1/7)", "equivalent_wavevectors": 4, "frequency_cm-1": 26, "speed_km_per_s": 2.5, "lifetime_ps": 56, "percent_of_heat": 3.3}, {"branch": 2, "at": "q = (0, 0, 1/7)", "equivalent_wavevectors": 2, "frequency_cm-1": 16, "speed_km_per_s": 2.5, "lifetime_ps": 110, "percent_of_heat": 3.1}, {"branch": 5, "at": "q = (1/3, 1/7, 1/7)", "equivalent_wavevectors": 8, "frequency_cm-1": 52, "speed_km_per_s": 3.6, "lifetime_ps": 13, "percent_of_heat": 3.0}, {"branch": 4, "at": "q = (0, 1/7, 1/7)", "equivalent_wavevectors": 4, "frequency_cm-1": 47, "speed_km_per_s": 4.0, "lifetime_ps": 19, "percent_of_heat": 2.9}, {"branch": 5, "at": "q = (1/3, 1/7, 0)", "equivalent_wavevectors": 4, "frequency_cm-1": 47, "speed_km_per_s": 4.1, "lifetime_ps": 15, "percent_of_heat": 2.6}, {"branch": 1, "at": "q = (0, 0, 1/7)", "equivalent_wavevectors": 2, "frequency_cm-1": 11, "speed_km_per_s": 1.8, "lifetime_ps": 170, "percent_of_heat": 2.6}], "heat_capacity_weighted_anharmonic_linewidth_percent_of_frequency": 2.6, "cubic_forces_at_classical_thermal_displacements_percent_of_harmonic": 18, "four_phonon_percent_of_heat_carrying_phonons_scattering": 6, "tunnelling_percent_of_conductivity": 8}, "ground_state": {"method": "r²SCAN", "program": "dft", "energy_above_hull_meV_per_atom": 0, "magnetic_order": "none"}, "notes_on_the_results": {"notes": ["The conductivity would be 6% higher without four-phonon scattering, and 1% lower in the relaxation-time approximation.", "Our own correction for the longest sound waves, which phono3py's mesh samples poorly, gives 16% of the conductivity.", "The grains' walls are taken to scatter every phonon. The conductivity in grains includes 0.24 W/(m K) of tunnelling, which was calculated again with the walls' scattering added to the modes' widths. The values by axis within one grain include tunnelling.", "Tunnelling isn't calculated again for the mean values without four-phonon scattering and with one isotope of each element, but is held at 0.24 W/(m K).", "By the fitted force constants, the lowest optical mode at Γ is 31 cm⁻¹, moving the atoms mostly along c, with 46% of its kinetic energy on Sb (24% on Sb1 and 22% on Sb2), 38% on Sr (20% on Sr1 and 17% on Sr2) and 16% on O; and the lowest mode of the waves that double the cell, at q = (1/2, 0, 0), is 20 cm⁻¹, moving the atoms mostly along c, with 48% of its kinetic energy on Sb (25% on Sb1 and 24% on Sb2), 36% on Sr (18% on Sr1 and 17% on Sr2) and 16% on O. Under 40 cm⁻¹ the fit can be off by tens of cm⁻¹, and can hide a weak instability. A mode can be low because its atoms are heavy, so these shares needn't show which atom is held most loosely.", "A separate calculation of its harmonic spectrum, by frozen waves, found no imaginary mode at its own wavevectors."]}, "run_times": {"this_property": ["Drawing of randomly displaced supercells: 3 s on 4 vCPUs (AMD EPYC).", "r²SCAN single point, 44 runs: from 12 s (108 atoms, 2 k-points) to 98 s (180 atoms, 6 k-points) on 16 vCPUs, summing to 21 min.", "r²SCAN DFPT permittivity and Born charges with their ground state (36 atoms, 24 k-points, further k-points of its own for the field's response): 3.9 min on 16 vCPUs (AMD EPYC).", "phono3py and FourPhonon, phonon Boltzmann transport with three-phonon scattering and randomly sampled four-phonon processes, after a fit of force constants to given forces (36 atoms, 147 three-phonon q-points): 7.3 min on 16 vCPUs (AMD EPYC).", "Together these used 8.6 vCPU-hours."]}}